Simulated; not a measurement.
{"property": "segregation of a dopant, solute or vacancy to a planar fault", "host": "Al3Sc", "host_structure": "L1₂", "fault": "coherent twin boundary on (1 1 1)", "guest": "W on a site of Al", "series": ["Guests on sites of Al at the coherent twin boundary on (1 1 1) in L1₂ Al3Sc"], "definition": "A segregation energy is that of the cell with the guest at a site, less that with it at the reference, 7.1 Å from the fault's middle. A negative one means that the fault binds the guest. The crystal is mirrored across the boundary.", "method": "r²SCAN in VASP 6.6.1, with plane waves and PAW, in a fixed periodic cell of 168 sites, in which the faults lie 16 Å apart and the guest 10.0 Å from its images. The learned potential PET-MAD, which knows no charge, relaxed 12 starts, with the guest or its neighbours pushed off each site. r²SCAN relaxed every atom, from each ideal site, with no shake to break a start's symmetry. It took the PAW files Sc_sv, Al and W_sv_GW, and our own optimiser moved the atoms. Any Bader charges are critic2's, on VASP's grid, and any moments are within the PAW spheres. The plane waves had a cutoff of 400 eV, with Gaussian smearing of 0.2 eV, and energies are taken to zero width. It was relaxed on 3×3×1 k-points, and its energy is on 7×7×2. Each final structure was run with and without spin, on the coarser mesh, and the lower state kept. PBEsol and RPBE repeated the main sites as single points on r²SCAN's structures, at 400 and 400 eV. The structures were scaled by 0.997 for PBEsol and 1.012 for RPBE, which brings the pure host to that functional's own volume. There is no spin–orbit coupling, and no vibration or temperature. Neighbours are listed out to 3.52 Å, or to 1.22 times the nearest one's distance if that is more. The clean fault's and the perfect crystal's values are from smaller cells, with their own meshes and cutoffs.", "known_errors": "These segregation energies haven't been checked against measurements. Wider or longer cells, or denser k-meshes, moved the energies of ten substitutional solutes in nonmagnetic elemental metals by 0.005 eV (5%) on average, and at most by 0.02. Larger cells weren't tried in compounds. A search with three times the starts and no symmetry changed one of 13 cases drawn at random, none of them an interstitial, by over 0.01 eV. That was Ni in TiN, by 0.06, which can leave its site in several directions. A metal's expansion is an estimate, corrected by the finer mesh's stress and a guessed stiffness, and can differ by 0.05 Å from its relaxed structure's. Any checks and tests that are quoted were made in another program, our DFT code, on like cells. On six nonmagnetic solutes in metals, the two programs' segregation energies differed on average by 0.005 eV (6%) in r²SCAN, and 0.006 (9%) in PBEsol and RPBE.", "segregation_energy_on_the_site_nearest_the_fault's_middle_eV": {"r2SCAN": -0.083, "PBEsol": -0.092, "RPBE": -0.088}, "agreement": "The methods agree on the sign. They span 0.009, or 10% of their mean size.", "sites": [{"height_ang": 0.0, "segregation_energy_eV": {"r2SCAN": -0.083, "PBEsol": -0.092, "RPBE": -0.088}, "r2SCAN": {"without_the_guest": {"neighbours_ang": "2 Al at 2.743, 4 Al at 2.854, 2 Sc at 2.891, 2 Sc at 2.913, 2 Al at 3.035"}, "neighbours_ang": "2 Al at 2.752, 2 Al at 2.781, 4 Al at 2.806, 2 Sc at 2.895, 2 Sc at 2.930", "move_off_the_site_ang": 0.18, "bader_charge_e": -2.4, "segregation_on_the_coarser_mesh_eV": -0.1}}, {"height_ang": -2.34, "segregation_energy_eV": {"r2SCAN": -0.052, "PBEsol": -0.046, "RPBE": -0.034}, "r2SCAN": {"without_the_guest": {"neighbours_ang": "2 Al at 2.854, 2 Sc at 2.877, 2 Al at 2.884, 4 Al at 2.889, 2 Sc at 2.889"}, "neighbours_ang": "2 Al at 2.773, 2 Al at 2.788, 2 Al at 2.797, 2 Al at 2.804, 1 Sc at 2.888, 1 Sc at 2.913, 2 Sc at 2.927", "move_off_the_site_ang": 0.02, "bader_charge_e": -2.1, "segregation_on_the_coarser_mesh_eV": -0.076}}, {"height_ang": -4.7, "segregation_energy_eV": {"r2SCAN": 0.019}, "r2SCAN": {"without_the_guest": {"neighbours_ang": "2 Al at 2.884, 6 Al at 2.890, 3 Sc at 2.890, 1 Sc at 2.898"}, "neighbours_ang": "4 Al at 2.788, 4 Al at 2.792, 1 Sc at 2.912, 1 Sc at 2.919, 2 Sc at 2.927", "move_off_the_site_ang": 0.01, "bader_charge_e": -2.2, "segregation_on_the_coarser_mesh_eV": 0.012}}, {"height_ang": -7.06, "role": "the reference", "stands_at_eV": 0.0, "r2SCAN": {"without_the_guest": {"neighbours_ang": "3 Sc at 2.888, 8 Al at 2.889, 1 Sc at 2.896"}, "neighbours_ang": "4 Al at 2.788, 4 Al at 2.795, 1 Sc at 2.908, 1 Sc at 2.920, 2 Sc at 2.927", "move_off_the_site_ang": 0.0, "bader_charge_e": -2.2}}], "clean_fault_r2SCAN": {"energy_mJ_per_m2": 70.6, "expansion_along_the_normal_ang": -0.05, "volume_for_each_site_ang3": 17.01}, "perfect_crystal_r2SCAN": {"space_group": "Pm-3m (221)", "unstrained_cell_to_which_the_indices_refer": {"a_ang": 4.086, "b_ang": 4.086, "c_ang": 4.086, "alpha": 90.0, "beta": 90.0, "gamma": 90.0}, "bulk_modulus_at_fixed_shape_and_sites_GPa": 94}, "structures_r2SCAN": {"about": "The atoms are those nearest the guest, in Å from it, with z along the fault's normal.", "cell_ang": [[8.668, -5.004, 0.0], [0.0, 10.009, 0.0], [0.0, 0.0, 32.944]], "at_a_height_of_0.0_ang": ["W 0.000 0.000 0.000", "Al -1.455 2.336 0.000", "Al -2.750 0.092 0.000", "Al 1.336 -2.438 0.000", "Al 2.780 0.062 0.000", "Al -1.473 -0.751 -2.267", "Al -1.473 -0.751 2.267", "Al -0.086 1.651 -2.267", "Al -0.086 1.651 2.267", "Sc 1.397 -0.806 -2.404", "Sc 1.397 -0.806 2.404", "Sc -1.544 -2.490 0.000", "Sc 1.385 2.582 0.000", "Al -0.080 -3.304 -2.356", "Al -0.080 -3.304 2.356", "Al 2.821 1.721 -2.356", "Al 2.821 1.721 2.356", "Al -2.960 1.709 -2.342", "Al -2.960 1.709 2.342", "Al 0.003 -4.903 0.000", "Al 4.247 2.449 0.000", "Al 2.816 -3.297 -2.338", "Al 4.264 -0.790 -2.338", "Al 4.264 -0.790 2.338", "Al 2.816 -3.297 2.338", "Sc 4.283 -2.473 0.000", "Al -0.099 -1.625 -4.703", "Al -0.099 -1.625 4.703", "Al 1.358 0.899 -4.703", "Al 1.358 0.899 4.703"], "at_the_reference": ["W 0.000 0.000 0.000", "Al -1.408 -2.406 0.026", "Al -2.788 -0.016 0.026", "Al 2.788 0.016 -0.021", "Al 1.408 2.406 -0.021", "Al 1.424 -0.777 -2.275", "Al 0.039 1.621 -2.275", "Al -0.040 -1.618 2.279", "Al -1.422 0.775 2.279", "Sc -1.448 -0.836 -2.379", "Sc 1.450 0.837 2.392", "Sc 1.464 -2.535 0.000", "Sc -1.463 2.536 0.000", "Al 0.012 -3.336 -2.363", "Al -2.883 1.679 -2.363", "Al 2.882 -1.678 2.367", "Al -0.012 3.335 2.367", "Al 2.907 1.678 -2.363", "Al -2.907 -1.679 2.368", "Al -4.321 -0.823 -2.347", "Al -2.873 -3.331 -2.347", "Al 4.322 0.825 2.352", "Al 2.875 3.330 2.352", "Al 1.417 -0.852 4.706", "Al -0.029 1.653 4.706", "Al 0.031 -1.654 -4.710", "Al -1.417 0.854 -4.710", "Al 1.419 -4.159 2.373", "Al -2.892 3.308 2.373", "Al 2.896 -3.309 -2.369"]}, "run_times": ["r²SCAN relaxation of the perfect crystal, in VASP (4 atoms): 449 s on 16 vCPUs (AMD EPYC).", "a search of a boundary's structures on the learned potential PET-MAD (56 atoms): 53 s on 16 vCPUs (AMD EPYC).", "r²SCAN relaxation of a fault, with single points of it and of the perfect crystal, in VASP (56 atoms): 11,438 s on 32 vCPUs (AMD EPYC).", "a search of a guest's sites and forms on the learned potential PET-MAD (168 atoms): 72 s on 16 vCPUs (AMD EPYC).", "r²SCAN runs of the wide cell without a guest, in VASP, 2 runs (168 atoms): 4,028 to 6,261 s each on 32 vCPUs (AMD EPYC).", "r²SCAN relaxation and single point of a guest at one site, in VASP, 4 runs (168 atoms): 12,715 to 19,557 s each on 32 vCPUs (AMD EPYC, Intel Xeon).", "PBEsol search for the perfect crystal's volume, in VASP (4 atoms): 79 s on 16 vCPUs (AMD EPYC).", "PBEsol single points on r²SCAN's structures, in VASP, 3 runs (168 atoms): 4,237 to 9,109 s each on 32 vCPUs (AMD EPYC, Intel Xeon).", "RPBE search for the perfect crystal's volume, in VASP (4 atoms): 104 s on 16 vCPUs (AMD EPYC).", "RPBE single points on r²SCAN's structures, in VASP, 3 runs (168 atoms): 8,262 to 10,648 s each on 32 vCPUs (AMD EPYC, Intel Xeon)."]}